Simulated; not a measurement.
{"material": "P6/mmm TaB₂(10-11) on F-43m NdPdBi(110)", "family": "metals on semiconductors and insulators", "design": {"substrate": "NdPdBi", "film": "TaB2", "fit": 1}, "method": "One abrupt interface between two stoichiometric slabs in vacuum, at 0 K, with the film strained to the substrate. Indices are on the axes of each space group's standard setting. Each crystal was relaxed beforehand in r²SCAN+rVV10 in VASP. The learned potential PET-MAD ranked its faces and endings, and with D3 chose the arrangement, and but for magnetic metals and some other magnets set the film's thinning and inner displacements and each slab's far face, which DFT holds as they are. r²SCAN+rVV10 in our DFT code (PAW, 480 eV, dipole correction) relaxed up to 6 Å on each side of the interface, and the same atoms of each slab alone, for up to three pairs of endings. The values are those of the pair with the highest work of separation less the cost of its two cuts, which is the potential's less what the bare slabs gain in DFT. Band edges are those of the unstrained bulk crystals in HSE06, plus any spin–orbit shift from r²SCAN in VASP, lined up by the atoms' potentials in each slab's middle, and followed to the interface along any field there.", "check_against_measurements": {"summary": "The barriers were compared with published measurements on 249 pairs, whatever face was measured and with a pair's two barriers related by its measured gap, and were 0.45 eV off for electrons and 0.53 for holes (root mean square), with the largest misses on wide gaps. Their differences between two substrates under one metal beat predicting none, though for electrons only narrowly without the gaps of over 5 eV, but those between two metals on one substrate didn't: they were 0.44 eV off against 0.38, though 70% of those measured at 0.2 eV or more had the right sign. The works were compared with those of 62 pairs, mostly from liquid drops on ceramics or glass and then raised by 28% (the median by which the solid metals' calculated surface energies exceed their liquids' measured surface tensions), and were 0.76 J/m² too high on average, most of all on nitrides, SiC and diamond, and their differences were worse than predicting none (1.04 against 0.54 J/m²). The dipole is unchecked. Where two metals' barriers were calculated to differ by 0.65 eV or more, the measured difference was typically a third of that, so a ranking of metals is the calculation's, and may not hold in real contacts. The 25 electron barriers that were calculated at 0.6 eV or less, with 1.5 eV or more for holes, were 0.5 eV too low on average. About a fifth of the library was added after this comparison: most of its magnets, ordered alloys and semimetals, every crystal of over 24 atoms, and those with Pr, Nd or a noble gas. Eleven electron barriers with those metals, seven of them Cr's, were then 0.77 eV off, or 0.43 without Cr on BN, which was 2.2 eV too low. Three more were stopped unfinished.", "properties": {"electron barrier": {"bar": "missed, with an error in a change of substrate of 0.63 eV, against a bar of 0.40 and 1.31 for predicting no change", "least_change_taken_as_resolved": "0.65 eV"}, "hole barrier": {"bar": "missed, with an error in a change of substrate of 0.80 eV, against a bar of 0.40 and 1.71 for predicting no change", "least_change_taken_as_resolved": "0.8 eV"}}, "failed": {"a barrier's change between two metals on one substrate": "an error of 0.44 eV, against a bar of 0.40 and 0.38 for predicting no change", "work of separation": "an error in a change of 1.04 J/m², against a bar of 0.45 and 0.54 for predicting no change"}}, "known_limit": "Against measurements of liquid metals on crystals with a gap, this method's works of separation did worse than predicting no change. They are those of ideal, clean faces, and can be many times the measured ones, above all on diamond, SiC and nitrides.", "warnings": ["Spin–orbit coupling may close or invert NdPdBi's gap, which these edges don't allow for, so they may be out by a few tenths of an eV.", "The 4f electrons of Nd are held in the core, as for a trivalent atom, by pslibrary's PAW files with an added f projector that was set by agreement with VASP.", "In real NdPdBi, 4f levels can lie inside this gap, which may then be narrower, and neither code has them.", "Nothing tests how far the two crystals would react in time, or whether this interface could be grown. Other faces, endings or oxygen contents can give very different values."], "caution": "Some of these results are doubtful; see the notes after them.", "substrate": {"formula": "NdPdBi", "space_group": "F-43m", "lattice_lengths_A": [6.797, 6.797, 6.797], "face": "(110)", "cells_in_the_ending": 1, "outer_planes_before_relaxing": "NdPdBi, NdPdBi at 2.4 Å", "on_the_relaxed_bare_face": "each element's outermost atom lies at a depth of 0.0 Å for Bi, 0.2 Å for Nd and 0.3 Å for Pd", "hse06_gap_eV": 0.21, "r2scan_rvv10_gap_without_spin_orbit_coupling_eV": 0.22, "spin_orbit_coupling_included": true, "bare_ionisation_energy_eV": 3.48, "bare_electron_affinity_eV": 3.27}, "film": {"formula": "TaB2", "space_group": "P6/mmm", "lattice_lengths_A": [3.082, 3.082, 3.31], "face": "(10-11)", "cells_in_the_ending": 1, "outer_planes_before_relaxing": "B, Ta at 0.3 Å, B at 0.7 Å, B at 2.1 Å", "on_the_relaxed_bare_face": "each element's outermost atom lies at a depth of 0.0 Å for B and 0.4 Å for Ta", "note": "The lattice lengths are the unstrained crystal's, and the bare levels the strained film's.", "bare_work_function_eV": 4.47}, "fit": "8 cells of TaB₂(10-11) on 3 of NdPdBi(110), with [10-1-2] along [1-1-2], in 98.0 Å² and 234 atoms; the film is strained by −2.1% and −4.5% in the plane and +1.5% along its normal", "values": {"electron_barrier_eV": 0.21, "hole_barrier_eV": 0.0, "work_of_separation_J_per_m2": 1.84, "shortest_distance_across_A": 2.21, "interface_dipole_eV": 0.98}, "standard_errors": {"electron_barrier_eV": 0.2, "hole_barrier_eV": 0.2, "interface_dipole_eV": 0.2}, "definitions": {"electron_barrier_eV": "The substrate's conduction edge less the Fermi level.", "hole_barrier_eV": "The Fermi level less the substrate's valence edge.", "work_of_separation_J_per_m2": "The energy to part the interface into two relaxed slabs, with the film still strained.", "shortest_distance_across_A": "The shortest distance between an atom of the substrate and one of the film.", "interface_dipole_eV": "How far joining raises the film's levels against the substrate's, from where a common vacuum level puts them.", "standard_errors": "Rough allowances for tied endings, a field in a slab, charge in r²SCAN's bands or a semimetal's gap on the k-mesh. They aren't statistical, and leave out the method's own error."}, "search": ["the learned potential PET-MAD, with D3's dispersion, relaxed 32 placings, and has a work of separation of 2.17 J/m² for this one", "NdPdBi ends, before relaxing and in one cell of its face, in NdPdBi, NdPdBi at 2.4 Å", "TaB₂ ends, before relaxing and in one cell of its face, in B, Ta at 0.3 Å, B at 0.7 Å, B at 2.1 Å", "the potential has no spin, and was given La in place of Nd"], "other_endings": [], "bonding": "shortest distance across 2.21 Å (B–Pd, the film's atom first); contacts within 1.17 times their covalent radii and 0.7 Å of both atoms' shortest: B–Pd 3.1 per nm² at 2.21–2.31 Å, B–Bi 1.0 per nm² at 2.51 Å, B–Nd 6.1 per nm² at 2.58–3.13 Å, Ta–Pd 3.1 per nm² at 2.78–2.99 Å, Ta–Bi 3.1 per nm² at 3.13–3.20 Å, Ta–Nd 3.1 per nm² at 3.14–3.35 Å", "structure": {"cell_A": [[4.806, 6.797, 0.0], [-9.612, 6.797, 0.0], [0.0, 0.0, 50.4]], "symbols": "Nd Pd Bi Nd Pd Bi Nd Pd Bi Nd Pd Bi Nd Pd Bi Nd Pd Bi Nd Pd Bi Nd Pd Bi Nd Pd Bi Nd Pd Bi Nd Pd Bi Nd Pd Bi Nd Pd Bi Nd Pd Bi Nd Pd Bi Nd Pd Bi Nd Pd Bi Nd Pd Bi Nd Pd Bi Nd Pd Bi Nd Pd Bi Nd Pd Bi Nd Pd Bi Nd Pd Bi Nd Pd Bi Nd Pd Bi Nd Pd Bi Nd Pd Bi Nd Pd Bi Nd Pd Bi B Ta B B Ta B B Ta B B Ta B B Ta B B Ta B B Ta B B Ta B B Ta B B Ta B B Ta B B Ta B B Ta B B Ta B B Ta B B Ta B B Ta B B Ta B B Ta B B Ta B B Ta B B Ta B B Ta B B Ta B B Ta B B Ta B B Ta B B Ta B B Ta B B Ta B B Ta B B Ta B B Ta B B Ta B B Ta B B Ta B B Ta B B Ta B B Ta B B Ta B B Ta B B Ta B B Ta B B Ta B B Ta B B Ta B B Ta B B Ta B", "substrate_atoms": 90, "positions_from_the_learned_potential_A": [[-2.4, 10.21, 7.61], [-4.8, 5.11, 7.81], [-2.4, 6.82, 7.53], [-4.81, 6.79, 9.99], [-2.4, 8.51, 10.02], [-0.0, 10.16, 10.04], [-2.4, 10.19, 12.47], [-4.81, 11.89, 12.47], [-2.4, 6.8, 12.47], [-4.81, 6.8, 14.87], [-2.4, 8.5, 14.87], [-4.81, 10.19, 14.87], [-2.4, 10.19, 17.28], [-4.81, 11.89, 17.28], [-2.4, 6.8, 17.28], [-4.81, 6.8, 19.68], [-2.4, 8.5, 19.68], [-4.81, 10.19, 19.68], [-2.4, 10.19, 22.08], [-4.81, 11.89, 22.08], [-2.4, 6.8, 22.08], [-4.81, 6.8, 24.48], [-2.4, 8.5, 24.48], [-4.81, 10.19, 24.48], [-2.36, 10.17, 26.98], [-4.78, 11.89, 26.84], [-2.39, 6.77, 26.79], [-4.48, 6.97, 29.35], [-2.14, 9.11, 29.76], [-4.9, 10.15, 29.3], [2.4, 3.41, 7.61], [-4.8, 11.91, 7.81], [-7.21, 6.82, 7.53], [-4.81, 13.58, 9.99], [-7.21, 8.51, 10.02], [-4.81, 10.16, 10.04], [2.4, 3.4, 12.47], [0.0, 5.1, 12.47], [-7.21, 6.8, 12.47], [0.0, 0.0, 14.87], [-7.21, 8.5, 14.87], [-0.0, 3.4, 14.87], [2.4, 3.4, 17.28], [0.0, 5.1, 17.28], [-7.21, 6.8, 17.28], [0.0, 0.0, 19.68], [-7.21, 8.5, 19.68], [-0.0, 3.4, 19.68], [2.4, 3.4, 22.08], [0.0, 5.1, 22.08], [-7.21, 6.8, 22.08], [0.0, 0.0, 24.48], [-7.21, 8.5, 24.48], [-0.0, 3.4, 24.48], [-7.23, 10.15, 26.96], [0.02, 5.11, 26.85], [-7.17, 6.81, 27.01], [-4.75, 13.35, 29.41], [-7.44, 8.49, 29.64], [-0.22, 3.2, 29.28], [-2.4, 3.41, 7.61], [0.0, 5.11, 7.81], [2.4, 6.82, 7.53], [-0.0, 6.79, 9.99], [-2.4, 1.71, 10.02], [-0.0, 3.36, 10.04], [-2.4, 3.4, 12.47], [-4.81, 5.1, 12.47], [2.4, 6.8, 12.47], [-0.0, 6.8, 14.87], [2.4, 8.5, 14.87], [-4.81, 3.4, 14.87], [-2.4, 3.4, 17.28], [-4.81, 5.1, 17.28], [2.4, 6.8, 17.28], [-0.0, 6.8, 19.68], [2.4, 8.5, 19.68], [-4.81, 3.4, 19.68], [-2.4, 3.4, 22.08], [-4.81, 5.1, 22.08], [2.4, 6.8, 22.08], [-0.0, 6.8, 24.48], [-2.4, 1.7, 24.48], [-4.81, 3.4, 24.48], [-2.42, 3.33, 26.92], [-4.79, 5.15, 26.86], [2.36, 6.8, 27.08], [-0.36, 6.58, 29.42], [2.29, 8.34, 29.84], [-4.59, 3.65, 29.31], [0.19, 4.6, 42.87], [-0.0, 6.86, 42.43], [-1.37, 4.93, 42.47], [-1.99, 4.06, 40.77], [0.24, 4.66, 40.44], [-1.12, 2.74, 40.08], [-0.57, 6.07, 38.69], [-1.92, 4.15, 38.34], [0.32, 4.78, 37.99], [-0.31, 3.89, 36.59], [-0.46, 6.22, 36.23], [-1.82, 4.3, 35.87], [1.14, 5.93, 34.5], [-0.22, 4.02, 34.1], [-0.38, 6.32, 33.79], [-1.01, 5.45, 32.16], [1.25, 6.06, 32.16], [-0.09, 4.17, 31.56], [-2.21, 6.3, 42.87], [-2.41, 8.56, 42.43], [-3.78, 6.63, 42.47], [-4.39, 5.75, 40.77], [-2.17, 6.36, 40.44], [-3.52, 4.44, 40.08], [-2.97, 7.77, 38.69], [-4.33, 5.85, 38.34], [-2.08, 6.48, 37.99], [-2.71, 5.59, 36.59], [-2.87, 7.92, 36.24], [-4.22, 5.99, 35.88], [-1.27, 7.63, 34.51], [-2.61, 5.71, 34.1], [-2.81, 8.02, 33.82], [-3.44, 7.12, 32.26], [-1.22, 7.76, 32.18], [-2.55, 5.84, 31.64], [1.4, 8.84, 42.87], [-3.61, 4.32, 42.43], [-0.17, 9.18, 42.47], [-0.79, 8.3, 40.77], [1.44, 8.91, 40.44], [0.08, 6.99, 40.08], [-4.17, 3.52, 38.69], [-0.72, 8.4, 38.34], [1.52, 9.03, 37.99], [0.89, 8.13, 36.59], [-4.07, 3.67, 36.23], [-0.62, 8.54, 35.89], [-2.46, 3.39, 34.47], [0.99, 8.26, 34.14], [-3.99, 3.77, 33.78], [0.17, 9.65, 32.32], [-2.39, 3.51, 32.08], [1.02, 8.34, 31.66], [-4.61, 7.99, 42.87], [-4.81, 10.26, 42.43], [-6.18, 8.33, 42.47], [-6.8, 7.45, 40.77], [-4.57, 8.06, 40.44], [-5.93, 6.14, 40.08], [-5.37, 9.47, 38.69], [-6.73, 7.55, 38.34], [-4.48, 8.18, 37.99], [-5.12, 7.29, 36.59], [-5.27, 9.62, 36.24], [-6.63, 7.69, 35.89], [-3.67, 9.34, 34.5], [-5.03, 7.4, 34.16], [-5.2, 9.72, 33.81], [-5.84, 8.83, 32.34], [-3.61, 9.44, 32.11], [-4.99, 7.48, 31.84], [-1.01, 10.54, 42.87], [-6.01, 6.02, 42.43], [-2.57, 10.88, 42.47], [-3.19, 10.0, 40.77], [-0.96, 10.61, 40.44], [-2.32, 8.69, 40.08], [-6.58, 5.22, 38.69], [-3.13, 10.1, 38.34], [-0.88, 10.73, 37.99], [-1.51, 9.83, 36.59], [-6.47, 5.37, 36.23], [-3.03, 10.25, 35.88], [-4.86, 5.08, 34.48], [-1.43, 9.96, 34.15], [-6.39, 5.46, 33.79], [-2.21, 11.37, 32.23], [-4.78, 5.16, 32.1], [-1.35, 10.03, 31.66], [-7.01, 9.69, 42.87], [2.4, 5.17, 42.43], [1.03, 3.23, 42.47], [0.41, 2.36, 40.77], [-6.97, 9.76, 40.44], [-8.33, 7.84, 40.08], [1.84, 4.37, 38.69], [0.48, 2.45, 38.34], [-6.89, 9.88, 37.99], [-7.52, 8.98, 36.59], [1.94, 4.52, 36.23], [0.58, 2.6, 35.88], [-6.07, 11.04, 34.48], [-7.43, 9.11, 34.14], [2.02, 4.62, 33.78], [1.41, 3.76, 32.25], [-5.96, 11.15, 32.09], [-7.34, 9.22, 31.67], [-3.41, 12.24, 42.87], [-8.41, 7.71, 42.43], [-4.98, 12.58, 42.47], [-5.6, 11.7, 40.77], [-3.37, 12.3, 40.44], [-4.72, 10.39, 40.08], [-8.98, 6.92, 38.69], [-5.53, 11.8, 38.34], [-3.28, 12.43, 37.99], [-3.91, 11.53, 36.59], [-8.87, 7.07, 36.22], [-5.42, 11.95, 35.88], [-7.27, 6.78, 34.48], [-3.82, 11.67, 34.11], [-8.79, 7.19, 33.78], [-4.62, 13.1, 32.25], [-7.18, 6.89, 32.12], [-3.73, 11.79, 31.69], [3.8, 7.15, 42.87], [-1.21, 2.62, 42.43], [2.23, 7.48, 42.47], [1.61, 6.6, 40.77], [3.84, 7.21, 40.44], [2.48, 5.29, 40.08], [-1.77, 1.82, 38.69], [1.68, 6.7, 38.34], [3.93, 7.33, 37.99], [3.29, 6.44, 36.59], [-1.67, 1.97, 36.23], [1.79, 6.84, 35.88], [-0.06, 1.7, 34.48], [3.4, 6.57, 34.13], [-1.59, 2.09, 33.78], [2.58, 7.99, 32.3], [0.02, 1.82, 32.09], [3.43, 6.66, 31.71]], "relaxed_positions_A": [[-2.4, 10.21, 7.61], [-4.8, 5.11, 7.81], [-2.4, 6.82, 7.53], [-4.81, 6.79, 9.99], [-2.4, 8.51, 10.02], [-0.0, 10.16, 10.04], [-2.4, 10.19, 12.47], [-4.81, 11.89, 12.47], [-2.4, 6.8, 12.47], [-4.81, 6.8, 14.87], [-2.4, 8.5, 14.87], [-4.81, 10.19, 14.87], [-2.4, 10.19, 17.28], [-4.81, 11.89, 17.28], [-2.4, 6.8, 17.28], [-4.81, 6.8, 19.68], [-2.4, 8.5, 19.68], [-4.81, 10.19, 19.68], [-2.4, 10.19, 22.08], [-4.81, 11.89, 22.08], [-2.4, 6.8, 22.08], [-4.81, 6.8, 24.48], [-2.4, 8.5, 24.48], [-4.81, 10.19, 24.48], [-2.38, 10.22, 26.92], [-4.8, 11.89, 26.82], [-2.38, 6.82, 26.85], [-4.6, 7.0, 29.27], [-2.2, 9.03, 29.69], [-4.92, 10.16, 29.24], [2.4, 3.41, 7.61], [-4.8, 11.91, 7.81], [-7.21, 6.82, 7.53], [-4.81, 13.58, 9.99], [-7.21, 8.51, 10.02], [-4.81, 10.16, 10.04], [2.4, 3.4, 12.47], [0.0, 5.1, 12.47], [-7.21, 6.8, 12.47], [0.0, 0.0, 14.87], [-7.21, 8.5, 14.87], [0.0, 3.4, 14.87], [2.4, 3.4, 17.28], [0.0, 5.1, 17.28], [-7.21, 6.8, 17.28], [0.0, 0.0, 19.68], [-7.21, 8.5, 19.68], [0.0, 3.4, 19.68], [2.4, 3.4, 22.08], [0.0, 5.1, 22.08], [-7.21, 6.8, 22.08], [0.0, 0.0, 24.48], [-7.21, 8.5, 24.48], [0.0, 3.4, 24.48], [-7.22, 10.17, 26.9], [-0.0, 5.07, 26.81], [-7.22, 6.83, 26.98], [-4.86, 13.37, 29.39], [-7.43, 8.39, 29.53], [-0.12, 3.21, 29.15], [-2.4, 3.41, 7.61], [0.0, 5.11, 7.81], [2.4, 6.82, 7.53], [-0.0, 6.79, 9.99], [-2.4, 1.71, 10.02], [-0.0, 3.36, 10.04], [-2.4, 3.4, 12.47], [-4.81, 5.1, 12.47], [2.4, 6.8, 12.47], [0.0, 6.8, 14.87], [2.4, 8.5, 14.87], [-4.81, 3.4, 14.87], [-2.4, 3.4, 17.28], [-4.81, 5.1, 17.28], [2.4, 6.8, 17.28], [0.0, 6.8, 19.68], [2.4, 8.5, 19.68], [-4.81, 3.4, 19.68], [-2.4, 3.4, 22.08], [-4.81, 5.1, 22.08], [2.4, 6.8, 22.08], [0.0, 6.8, 24.48], [-2.4, 1.7, 24.48], [-4.81, 3.4, 24.48], [-2.45, 3.37, 26.88], [-4.81, 5.16, 26.85], [2.35, 6.82, 27.0], [-0.25, 6.66, 29.33], [2.21, 8.6, 29.56], [-4.7, 3.69, 29.25], [0.22, 4.59, 42.86], [0.02, 6.86, 42.42], [-1.34, 4.93, 42.45], [-1.96, 4.05, 40.76], [0.27, 4.65, 40.42], [-1.09, 2.73, 40.07], [-0.54, 6.07, 38.68], [-1.9, 4.14, 38.33], [0.35, 4.78, 37.97], [-0.28, 3.88, 36.57], [-0.44, 6.21, 36.22], [-1.8, 4.29, 35.84], [1.16, 5.91, 34.44], [-0.2, 4.0, 34.1], [-0.37, 6.29, 33.73], [-0.99, 5.42, 32.07], [1.26, 6.04, 32.11], [-0.08, 4.14, 31.49], [-2.18, 6.29, 42.86], [-2.38, 8.56, 42.42], [-3.75, 6.62, 42.45], [-4.37, 5.75, 40.76], [-2.14, 6.35, 40.42], [-3.5, 4.43, 40.07], [-2.94, 7.76, 38.68], [-4.3, 5.84, 38.33], [-2.05, 6.48, 37.97], [-2.69, 5.58, 36.57], [-2.84, 7.9, 36.22], [-4.19, 5.99, 35.84], [-1.25, 7.6, 34.45], [-2.6, 5.69, 34.08], [-2.78, 8.0, 33.76], [-3.42, 7.09, 32.16], [-1.21, 7.74, 32.13], [-2.54, 5.79, 31.6], [1.42, 8.84, 42.86], [-3.58, 4.31, 42.42], [-0.14, 9.17, 42.45], [-0.76, 8.3, 40.76], [1.47, 8.9, 40.42], [0.11, 6.98, 40.07], [-4.14, 3.52, 38.68], [-0.7, 8.39, 38.33], [1.55, 9.02, 37.97], [0.92, 8.13, 36.57], [-4.04, 3.66, 36.22], [-0.59, 8.53, 35.85], [-2.45, 3.36, 34.44], [1.01, 8.24, 34.12], [-3.97, 3.75, 33.72], [0.18, 9.62, 32.24], [-2.37, 3.48, 32.04], [1.04, 8.32, 31.54], [-4.58, 7.99, 42.86], [-4.78, 10.26, 42.42], [-6.15, 8.32, 42.45], [-6.77, 7.45, 40.76], [-4.54, 8.05, 40.42], [-5.9, 6.13, 40.07], [-5.35, 9.46, 38.68], [-6.7, 7.54, 38.33], [-4.45, 8.18, 37.97], [-5.09, 7.28, 36.57], [-5.25, 9.61, 36.23], [-6.6, 7.68, 35.84], [-3.66, 9.32, 34.45], [-5.01, 7.38, 34.12], [-5.18, 9.71, 33.76], [-5.82, 8.81, 32.25], [-3.6, 9.41, 32.06], [-4.97, 7.46, 31.78], [-0.98, 10.54, 42.86], [-5.98, 6.01, 42.42], [-2.55, 10.87, 42.45], [-3.16, 10.0, 40.76], [-0.94, 10.6, 40.42], [-2.29, 8.68, 40.07], [-6.55, 5.22, 38.68], [-3.1, 10.09, 38.33], [-0.85, 10.72, 37.97], [-1.48, 9.83, 36.57], [-6.44, 5.36, 36.23], [-3.0, 10.24, 35.85], [-4.85, 5.05, 34.44], [-1.41, 9.95, 34.14], [-6.37, 5.44, 33.74], [-2.2, 11.35, 32.13], [-4.77, 5.13, 32.04], [-1.35, 10.0, 31.58], [-6.99, 9.69, 42.86], [2.43, 5.16, 42.42], [1.06, 3.23, 42.45], [0.44, 2.35, 40.76], [-6.94, 9.75, 40.42], [-8.3, 7.83, 40.07], [1.86, 4.37, 38.68], [0.51, 2.45, 38.33], [-6.86, 9.87, 37.97], [-7.49, 8.98, 36.57], [1.96, 4.51, 36.23], [0.6, 2.59, 35.84], [-6.06, 11.01, 34.45], [-7.42, 9.09, 34.12], [2.03, 4.59, 33.74], [1.43, 3.73, 32.16], [-5.94, 11.12, 32.04], [-7.31, 9.2, 31.58], [-3.38, 12.24, 42.86], [-8.39, 7.71, 42.42], [-4.95, 12.57, 42.45], [-5.57, 11.7, 40.76], [-3.34, 12.3, 40.42], [-4.7, 10.38, 40.07], [-8.95, 6.91, 38.68], [-5.5, 11.79, 38.33], [-3.25, 12.42, 37.97], [-3.89, 11.53, 36.57], [-8.84, 7.06, 36.22], [-5.4, 11.94, 35.84], [-7.25, 6.76, 34.43], [-3.8, 11.65, 34.09], [-8.78, 7.17, 33.74], [-4.6, 13.08, 32.19], [-7.17, 6.88, 32.05], [-3.72, 11.76, 31.65], [3.83, 7.14, 42.86], [-1.18, 2.61, 42.42], [2.26, 7.47, 42.45], [1.64, 6.6, 40.76], [3.87, 7.2, 40.42], [2.51, 5.28, 40.07], [-1.74, 1.82, 38.68], [1.71, 6.69, 38.33], [3.96, 7.33, 37.97], [3.32, 6.43, 36.57], [-1.64, 1.96, 36.22], [1.81, 6.83, 35.84], [-0.05, 1.67, 34.44], [3.42, 6.54, 34.1], [-1.57, 2.07, 33.72], [2.59, 7.97, 32.1], [0.05, 1.81, 32.06], [3.45, 6.62, 31.71]], "largest_force_eV_per_A": 0.045}, "notes_on_the_results": {"warnings": ["The Fermi level has reached r²SCAN's own valence band, whose carriers hold it back, so the barriers are less sure. The edges are read just behind the relaxed atoms."]}, "run_times": ["structure search with the learned potential PET-MAD and D3 (234 atoms): 354 s on 16 vCPUs (Intel Xeon).", "r²SCAN+rVV10 potentials and edges of a bulk crystal in our DFT code (3 atoms): 4 s on 16 vCPUs (AMD EPYC).", "HSE06 band edges of a bulk crystal in our DFT code (3 atoms): 20 s on 16 vCPUs (AMD EPYC).", "r²SCAN+rVV10 relaxation of a slab in our DFT code, 3 runs (90 to 234 atoms): 144 to 965 s each on 16 vCPUs (AMD EPYC, Intel Xeon).", "r²SCAN+rVV10 single point of a slab in our DFT code (234 atoms): 833 s on 60 vCPUs (Intel Xeon).", "r²SCAN+rVV10 single point of a slab in our DFT code, 2 runs (90 to 144 atoms): 97 to 187 s each on 16 vCPUs (AMD EPYC)."]}